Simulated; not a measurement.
{"title": "Ordered monolayers of R–SH (R = biphenyl-4-yl) on bare Ru(0001)", "method": "Plane-wave PAW DFT in VASP 6.6.1, at 0 K with no vibrations. rev-vdW-DF2 relaxed the structures, and r²SCAN+rVV10, optB88-vdW and BEEF-vdW are single points on those. The three vdW-DFs use VASP's recommended PAW datasets at 500 eV, and r²SCAN+rVV10 harder ones at 600 eV. The single points have real-space projectors, a dipole correction and on a metal a finer mesh of k-points than the relaxations. Smearing is Gaussian, of 0.15 eV on a metal and otherwise 0.03, and energies are extrapolated to none. At each density, rigid molecules with extended chains were packed from random starts, the learned potential PET-MAD-S with D3 relaxed and varied the best of those, and DFT relaxed the lowest few. The free molecule is the lowest of up to four conformers, with its chain extended.", "known_errors": "This kind of calculation missed our marks against measured monolayers, each of which was compared at its measured density, or else at the one with the lowest energy per molecule. For 33 layers the change of work function was off by 0.5 to 0.6 eV (69 to 87%, by the functional), mostly too negative, which is about as poor as guessing one value. Only 8 of those were measured from a clean face, and there rev-vdW-DF2 was off by 0.4 eV (56%). The tilts of 22 were off by 23° (109%), mostly too large. The thicknesses of 13 were off by 18%, and the densities of 18 by 19%, both mostly too small. The energies are unchecked. A second, harder search of 55 random layers found a packing over 0.1 eV lower for 3 of them, by up to 0.3 eV (16%). It moved their changes of work function, which depend strongly on the packing, by about 0.14 eV (12%) on average, and by up to 1.6 eV. Finer k-points moved 16 layers' energies by at most 0.02 eV (0.3% on average). The layer is a perfect crystal with at most three molecules in its cell, on a flat face. So small a cell can space the heads unevenly, which overstates a layer's crowding. A real layer has disordered chains, domains and pinholes, and may rebuild the face, as thiolates do on Cu, Ag and Au by binding adatoms. The search started from the stated form of the head, with acidic protons free to move, so another form may be lower. No barrier to forming the layer, or to its falling apart, was calculated. The energies leave out the entropy that a gas loses on binding, and any solvent, so they don't by themselves say which density forms. ", "face": {"name": "bare Ru(0001)", "made": "The slab was cut from the bulk crystal, with 4 atomic layers. The lowest 2 are held at the bulk's places. It keeps the lattice constants of r²SCAN+rVV10, and was relaxed again in each layer's own cell."}, "molecule": {"formula": "C₁₂H₁₀S", "smiles": "Sc1ccc(cc1)c1ccccc1", "R": "biphenyl-4-yl"}, "equation": "R–SH → RS* + ½ H₂", "notation": "* marks what is on the face, and a negative energy is downhill from the clean face and the gas. A tilt is from the face's normal, and the thickness runs from the clean face's highest atom to each molecule's highest, both other than H, and is averaged over the cell's molecules. The change of work function is that of the vacuum level over the face, against that under the slab.", "layers": [{"molecules_per_nm²": 4.54, "area_per_molecule_Å²": 22.0, "molecules_in_the_cell": 2, "k_points": "5×9", "energy_of_the_equation_per_molecule_eV": {"rev-vdW-DF2": -2.71, "r²SCAN+rVV10": -2.95, "optB88-vdW": -2.83, "BEEF-vdW": -2.06}, "energy_per_area_in_rev-vdW-DF2_eV_per_nm²": -12.3, "change_of_work_function_eV": {"rev-vdW-DF2": -2.11, "r²SCAN+rVV10": -2.1, "optB88-vdW": -2.04, "BEEF-vdW": -1.9}, "work_function_of_the_clean_slab_eV": {"rev-vdW-DF2": 5.34, "r²SCAN+rVV10": 5.16, "optB88-vdW": 5.32, "BEEF-vdW": 5.23}, "tilt_of_each_tail_degrees": [10, 9], "thickness_Å": 10.5, "each_molecule's_bonds_to_the_face_Å": ["S–Ru 2.30, S–Ru 2.31, S–Ru 2.35", "S–Ru 2.31, S–Ru 2.31, S–Ru 2.33"], "packings_relaxed_with_the_potential": 68, "DFT's_other_packings_above_it_eV_per_molecule": [0.01, 0.1]}, {"molecules_per_nm²": 3.97, "area_per_molecule_Å²": 25.2, "molecules_in_the_cell": 2, "k_points": "4×9", "energy_of_the_equation_per_molecule_eV": {"rev-vdW-DF2": -2.83, "r²SCAN+rVV10": -3.06, "optB88-vdW": -2.95, "BEEF-vdW": -2.29}, "energy_per_area_in_rev-vdW-DF2_eV_per_nm²": -11.2, "change_of_work_function_eV": {"rev-vdW-DF2": -1.87, "r²SCAN+rVV10": -1.85, "optB88-vdW": -1.81, "BEEF-vdW": -1.67}, "work_function_of_the_clean_slab_eV": {"rev-vdW-DF2": 5.34, "r²SCAN+rVV10": 5.17, "optB88-vdW": 5.32, "BEEF-vdW": 5.24}, "tilt_of_each_tail_degrees": [24, 24], "thickness_Å": 9.9, "each_molecule's_bonds_to_the_face_Å": ["S–Ru 2.31, S–Ru 2.31, S–Ru 2.38", "S–Ru 2.31, S–Ru 2.31, S–Ru 2.37"], "packings_relaxed_with_the_potential": 78, "DFT's_other_packings_above_it_eV_per_molecule": [0.06, 0.08]}, {"molecules_per_nm²": 3.17, "area_per_molecule_Å²": 31.5, "molecules_in_the_cell": 1, "k_points": "6×9", "energy_of_the_equation_per_molecule_eV": {"rev-vdW-DF2": -2.81, "r²SCAN+rVV10": -3.03, "optB88-vdW": -2.96, "BEEF-vdW": -2.15}, "energy_per_area_in_rev-vdW-DF2_eV_per_nm²": -8.9, "change_of_work_function_eV": {"rev-vdW-DF2": -1.48, "r²SCAN+rVV10": -1.48, "optB88-vdW": -1.44, "BEEF-vdW": -1.29}, "work_function_of_the_clean_slab_eV": {"rev-vdW-DF2": 5.38, "r²SCAN+rVV10": 5.17, "optB88-vdW": 5.32, "BEEF-vdW": 5.23}, "tilt_of_each_tail_degrees": [48], "thickness_Å": 7.8, "each_molecule's_bonds_to_the_face_Å": ["S–Ru 2.32, S–Ru 2.36, S–Ru 2.98"], "packings_relaxed_with_the_potential": 51, "DFT's_other_packings_above_it_eV_per_molecule": [0.04, 0.1]}], "between_the_densities": {"molecules_per_nm²_with_the_lowest_energy_per_molecule": {"rev-vdW-DF2": 3.97, "r²SCAN+rVV10": 3.97, "optB88-vdW": 3.17, "BEEF-vdW": 3.97}, "one_density_is_within_0.05_eV_of_the_lowest_in_every_method": true, "energy_of_each_added_molecule_eV": {"from 3.17 to 3.97 per nm²": {"rev-vdW-DF2": -2.9, "r²SCAN+rVV10": -3.2, "optB88-vdW": -2.9, "BEEF-vdW": -2.9}, "from 3.97 to 4.54 per nm²": {"rev-vdW-DF2": -1.8, "r²SCAN+rVV10": -2.2, "optB88-vdW": -2.0, "BEEF-vdW": -0.4}}, "note": "An added molecule's energy is a small difference between two layers, which magnifies their errors several times."}, "structure_of_one_layer": {"molecules_per_nm²": 4.54, "cell_Å": [[-9.44, 2.336, 0.0], [0.0, -4.671, 0.0], [0.0, 0.0, 36.0]], "atoms_Å": ["Ru -6.74 -0.78 1.00 held", "Ru -5.39 -1.56 3.13 held", "Ru -6.74 -0.78 5.25", "Ru -5.40 -1.56 7.35", "Ru -8.09 1.56 1.00 held", "Ru -6.74 0.78 3.13 held", "Ru -8.09 1.56 5.27", "Ru -6.74 0.79 7.35", "Ru -4.05 -0.78 1.00 held", "Ru -2.70 -1.56 3.13 held", "Ru -4.05 -0.78 5.27", "Ru -2.70 -1.55 7.35", "Ru -5.39 -3.11 1.00 held", "Ru -4.05 0.78 3.13 held", "Ru -5.39 -3.11 5.27", "Ru -4.03 0.78 7.34", "Ru -1.35 -0.78 1.00 held", "Ru 0.00 -1.56 3.13 held", "Ru -1.35 -0.78 5.28", "Ru 0.01 -1.53 7.32", "Ru -2.70 -3.11 1.00 held", "Ru -1.35 -3.89 3.13 held", "Ru -2.69 -3.11 5.25", "Ru -1.30 -3.93 7.38", "Ru 0.00 -3.11 1.00 held", "Ru -8.09 -1.56 3.13 held", "Ru 0.00 -3.12 5.28", "Ru -8.12 -1.59 7.37", "S -6.80 -0.77 9.06", "C -7.10 -0.81 10.81", "C -8.02 -1.72 11.33", "C -8.25 -1.75 12.70", "C -7.59 -0.88 13.59", "C -6.67 0.03 13.03", "C -6.42 0.07 11.66", "C -7.85 -0.92 15.05", "C -7.20 -0.04 15.94", "C -7.44 -0.08 17.31", "C -8.35 -0.99 17.84", "C -8.99 -1.88 16.98", "C -8.75 -1.85 15.61", "H -8.54 -2.40 10.65", "H -8.96 -2.49 13.08", "H -6.14 0.74 13.66", "H -5.71 0.79 11.25", "H -6.48 0.70 15.57", "H -6.92 0.63 17.96", "H -8.54 -1.02 18.92", "H -9.68 -2.63 17.38", "H -9.25 -2.58 14.98", "S -2.67 -3.11 9.06", "C -2.86 -3.12 10.82", "C -2.17 -4.04 11.61", "C -2.38 -4.06 12.99", "C -3.28 -3.18 13.62", "C -3.95 -2.25 12.79", "C -3.75 -2.22 11.41", "C -3.53 -3.22 15.08", "C -4.45 -2.35 15.70", "C -4.68 -2.38 17.07", "C -3.99 -3.28 17.88", "C -3.08 -4.15 17.30", "C -2.85 -4.13 15.92", "H -1.49 -4.76 11.14", "H -1.85 -4.82 13.57", "H -4.65 -1.53 13.21", "H -4.28 -1.49 10.79", "H -5.01 -1.62 15.10", "H -5.41 -1.69 17.50", "H -4.17 -3.30 18.96", "H -2.54 -4.88 17.91", "H -2.14 -4.84 15.50"]}, "run_times": ["rev-vdW-DF2 relaxation of a molecule in VASP, with the learned potential PET-MAD-S choosing the steps (23 atoms): 359 s on 32 vCPUs (AMD EPYC).", "single points of a molecule in VASP, in rev-vdW-DF2, optB88-vdW, BEEF-vdW (23 atoms): 350 s on 32 vCPUs (AMD EPYC).", "single points of a molecule in VASP, in r²SCAN+rVV10 (23 atoms): 216 s on 32 vCPUs (Intel Xeon).", "rev-vdW-DF2 relaxation of a molecule in VASP, with the learned potential PET-MAD-S choosing the steps (2 atoms): 160 s on 8 vCPUs (AMD EPYC).", "single points of a molecule in VASP, in rev-vdW-DF2, optB88-vdW, BEEF-vdW (2 atoms): 206 s on 8 vCPUs (AMD EPYC).", "single points of a molecule in VASP, in r²SCAN+rVV10 (2 atoms): 183 s on 8 vCPUs (AMD EPYC).", "search over packings with the learned potential PET-MAD-S and D3, 2 runs (72 to 76 atoms): 386 to 396 s each on 32 vCPUs (AMD EPYC).", "rev-vdW-DF2 relaxation in VASP, with the learned potential PET-MAD-S choosing the steps, 6 runs (72 to 76 atoms): 1,530 to 2,772 s each on 32 vCPUs (AMD EPYC, Intel Xeon).", "rev-vdW-DF2 relaxation in VASP, with the learned potential PET-MAD-S choosing the steps, 12 runs (20 to 42 atoms): 989 to 2,908 s each on 16 vCPUs (AMD EPYC, Intel Xeon).", "single points in VASP, in rev-vdW-DF2, optB88-vdW, BEEF-vdW, 5 runs (72 to 76 atoms): 2,723 to 8,459 s each on 32 vCPUs (AMD EPYC, Intel Xeon).", "single points in VASP, in rev-vdW-DF2, optB88-vdW, BEEF-vdW, 7 runs (20 to 42 atoms): 3,213 to 7,314 s each on 16 vCPUs (AMD EPYC, Intel Xeon).", "single points in VASP, in r²SCAN+rVV10, 6 runs (20 to 76 atoms): 2,610 to 8,822 s each on 32 vCPUs (AMD EPYC, Intel Xeon).", "single points in VASP, in rev-vdW-DF2, with spin, 2 runs (72 to 76 atoms): 1,421 to 2,383 s each on 32 vCPUs (AMD EPYC).", "search over packings with the learned potential PET-MAD-S and D3 (42 atoms): 177 s on 16 vCPUs (Intel Xeon).", "single points in VASP, in rev-vdW-DF2, with spin (42 atoms): 1,887 s on 16 vCPUs (AMD EPYC)."]}